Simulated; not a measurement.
{"material": "I4/mcm Mo₅Ge₃(110) on Aea2 Si₂CN₄(100)", "family": "metals on semiconductors and insulators", "design": {"substrate": "Si2CN4", "film": "Mo5Ge3", "fit": 1}, "method": "One abrupt interface between two stoichiometric slabs in vacuum, at 0 K, with the film strained to the substrate. Indices are on the axes of each space group's standard setting. Each crystal was relaxed beforehand in r²SCAN+rVV10 in VASP. The learned potential PET-MAD ranked its faces and endings, and with D3 chose the arrangement, and but for magnetic metals and some other magnets set the film's thinning and inner displacements and each slab's far face, which DFT holds as they are. r²SCAN+rVV10 in our DFT code (PAW, 480 eV, dipole correction) relaxed up to 6 Å on each side of the interface, and the same atoms of each slab alone, for up to three pairs of endings. The values are those of the pair with the highest work of separation less the cost of its two cuts, which is the potential's less what the bare slabs gain in DFT. Band edges are those of the unstrained bulk crystals in HSE06, plus any spin–orbit shift from r²SCAN in VASP, lined up by the atoms' potentials in each slab's middle, and followed to the interface along any field there.", "check_against_measurements": {"summary": "The barriers were compared with published measurements on 249 pairs, whatever face was measured and with a pair's two barriers related by its measured gap, and were 0.45 eV off for electrons and 0.53 for holes (root mean square), with the largest misses on wide gaps. Their differences between two substrates under one metal beat predicting none, though for electrons only narrowly without the gaps of over 5 eV, but those between two metals on one substrate didn't: they were 0.44 eV off against 0.38, though 70% of those measured at 0.2 eV or more had the right sign. The works were compared with those of 62 pairs, mostly from liquid drops on ceramics or glass and then raised by 28% (the median by which the solid metals' calculated surface energies exceed their liquids' measured surface tensions), and were 0.76 J/m² too high on average, most of all on nitrides, SiC and diamond, and their differences were worse than predicting none (1.04 against 0.54 J/m²). The dipole is unchecked. Where two metals' barriers were calculated to differ by 0.65 eV or more, the measured difference was typically a third of that, so a ranking of metals is the calculation's, and may not hold in real contacts. The 25 electron barriers that were calculated at 0.6 eV or less, with 1.5 eV or more for holes, were 0.5 eV too low on average. About a fifth of the library was added after this comparison: most of its magnets, ordered alloys and semimetals, every crystal of over 24 atoms, and those with Pr, Nd or a noble gas. Eleven electron barriers with those metals, seven of them Cr's, were then 0.77 eV off, or 0.43 without Cr on BN, which was 2.2 eV too low. Three more were stopped unfinished.", "properties": {"electron barrier": {"bar": "missed, with an error in a change of substrate of 0.63 eV, against a bar of 0.40 and 1.31 for predicting no change", "least_change_taken_as_resolved": "0.65 eV"}, "hole barrier": {"bar": "missed, with an error in a change of substrate of 0.80 eV, against a bar of 0.40 and 1.71 for predicting no change", "least_change_taken_as_resolved": "0.8 eV"}}, "failed": {"a barrier's change between two metals on one substrate": "an error of 0.44 eV, against a bar of 0.40 and 0.38 for predicting no change", "work of separation": "an error in a change of 1.04 J/m², against a bar of 0.45 and 0.54 for predicting no change"}}, "known_limit": "Against measurements of liquid metals on crystals with a gap, this method's works of separation did worse than predicting no change. They are those of ideal, clean faces, and can be many times the measured ones, above all on diamond, SiC and nitrides. Our DFT code often warns that a k-mesh, which is shifted off Γ, lacks the crystal's symmetry. For 107 bulk crystals with that warning, the HSE06 gaps were within 0.1 eV of VASP's. Its effect on the slabs is untested.", "warnings": ["Nothing tests how far the two crystals would react in time, or whether this interface could be grown. Other faces, endings or oxygen contents can give very different values."], "substrate": {"formula": "Si2CN4", "space_group": "Aea2", "lattice_lengths_A": [5.447, 13.937, 4.835], "face": "(100)", "cells_in_the_ending": 1, "outer_planes_before_relaxing": "SiN, CN₂ at 0.7 Å, SiN at 1.3 Å, SiN at 2.8 Å", "on_the_relaxed_bare_face": "each element's outermost atom lies at a depth of 0.0 Å for N, 0.4 Å for C and 0.5 Å for Si", "hse06_gap_eV": 5.77, "r2scan_rvv10_gap_without_spin_orbit_coupling_eV": 4.9, "spin_orbit_coupling_included": false, "bare_ionisation_energy_eV": 7.69, "bare_electron_affinity_eV": 1.92}, "film": {"formula": "Mo5Ge3", "space_group": "I4/mcm", "lattice_lengths_A": [9.832, 9.832, 4.953], "face": "(110)", "cells_in_the_ending": 1, "outer_planes_before_relaxing": "Mo₂Ge, Mo₂ at 1.1 Å, Mo₂Ge₂ at 2.4 Å", "on_the_relaxed_bare_face": "each element's outermost atom lies at a depth of 0.0 Å for Ge and 0.4 Å for Mo", "note": "The lattice lengths are the unstrained crystal's, and the bare levels the strained film's.", "bare_work_function_eV": 4.59}, "fit": "1 cell of Mo₅Ge₃(110) on 1 of Si₂CN₄(100), with [001] along [001], in 33.7 Å² and 81 atoms; the film is strained by +0.2% and −2.4% in the plane and +0.9% along its normal", "values": {"electron_barrier_eV": 3.06, "hole_barrier_eV": 2.7, "work_of_separation_J_per_m2": 2.27, "shortest_distance_across_A": 2.2, "interface_dipole_eV": -0.39}, "standard_errors": {}, "definitions": {"electron_barrier_eV": "The substrate's conduction edge less the Fermi level.", "hole_barrier_eV": "The Fermi level less the substrate's valence edge.", "work_of_separation_J_per_m2": "The energy to part the interface into two relaxed slabs, with the film still strained.", "shortest_distance_across_A": "The shortest distance between an atom of the substrate and one of the film.", "interface_dipole_eV": "How far joining raises the film's levels against the substrate's, from where a common vacuum level puts them."}, "search": ["the learned potential PET-MAD, with D3's dispersion, relaxed 32 placings of 3 pairs of endings, and has a work of separation of 2.26 J/m² for this one", "Si₂CN₄ ends, before relaxing and in one cell of its face, in SiN, CN₂ at 0.7 Å, SiN at 1.3 Å, SiN at 2.8 Å", "Mo₅Ge₃ ends, before relaxing and in one cell of its face, in Mo₂Ge, Mo₂ at 1.1 Å, Mo₂Ge₂ at 2.4 Å"], "other_endings": ["in the same DFT with Mo₅Ge₃ ending in Ge, Mo₂Ge at 1.1 Å, Mo₂ at 2.1 Å (the cut goes through a plane of Ge₂, and leaves it partly filled, with Ge), which ranks 0.87 J/m² behind: electron barrier 2.99 eV, hole barrier 2.78 eV, dipole −0.05 eV and work of separation 1.39 J/m², with a bare work function of 4.86 eV for Mo₅Ge₃ and Mo–N nearest across (its joined cell's furthest atom, of N, moved 1.10 Å)", "in the same DFT with Mo₅Ge₃ ending in Ge₂, Mo₂Ge at 1.1 Å, Mo₂ at 2.1 Å, which ranks 1.13 J/m² behind: electron barrier 3.10 eV, hole barrier 2.67 eV, dipole −0.21 eV and work of separation 1.18 J/m², with a bare work function of 4.81 eV for Mo₅Ge₃ and Ge–N nearest across (its joined cell's furthest atom, of N, moved 0.53 Å)"], "bonding": "shortest distance across 2.20 Å (Mo–N, the film's atom first); contacts within 1.17 times their covalent radii and 0.7 Å of both atoms' shortest: Mo–N 11.9 per nm² at 2.20–2.34 Å, Mo–C 5.9 per nm² at 2.25–2.57 Å, Mo–Si 11.9 per nm² at 2.47–2.93 Å", "structure": {"cell_A": [[4.835, 0.0, 0.0], [2.418, 6.968, 0.0], [0.0, 0.0, 44.8]], "symbols": "N Si N C N Si N N Si N C N Si N N Si N C N Si N N Si N C N Si N N Si N C N Si N N Si N C N Si N N Si N C N Si N Ge Ge Mo Mo Ge Mo Mo Mo Mo Ge Ge Mo Mo Ge Mo Mo Ge Ge Mo Mo Ge Mo Mo Mo Mo Ge Ge Mo Mo Ge Mo Mo", "substrate_atoms": 49, "positions_from_the_learned_potential_A": [[4.1, 2.68, 6.55], [2.61, 2.33, 7.05], [1.89, 0.84, 6.98], [4.55, 6.6, 7.01], [4.68, 5.42, 7.04], [4.81, 3.79, 7.57], [1.66, 3.5, 7.85], [4.1, 3.74, 9.19], [2.42, 4.1, 9.3], [2.15, 5.76, 9.49], [7.04, 6.93, 9.79], [4.61, 1.13, 10.07], [4.84, 2.79, 10.41], [1.67, 3.19, 10.57], [4.1, 3.17, 11.92], [2.42, 2.82, 12.08], [2.14, 1.2, 12.46], [2.18, 0.0, 12.6], [4.56, 5.77, 12.75], [4.84, 4.15, 13.13], [1.68, 3.8, 13.28], [4.1, 3.8, 14.65], [2.42, 4.15, 14.8], [2.14, 5.77, 15.19], [4.59, 0.0, 15.33], [4.56, 1.2, 15.47], [4.84, 2.82, 15.85], [1.68, 3.17, 16.01], [4.1, 3.17, 17.37], [2.42, 2.82, 17.52], [2.14, 1.2, 17.91], [2.18, 0.0, 18.05], [4.56, 5.77, 18.19], [4.84, 4.15, 18.58], [1.68, 3.8, 18.73], [4.1, 3.78, 20.1], [2.43, 4.11, 20.25], [2.13, 5.69, 20.75], [7.02, 6.89, 20.72], [4.58, 1.13, 20.71], [4.84, 2.71, 21.22], [1.68, 3.06, 21.41], [4.1, 2.9, 22.77], [2.43, 2.63, 22.88], [2.0, 0.99, 23.27], [4.5, 6.74, 23.64], [4.58, 5.51, 23.32], [4.84, 3.82, 24.05], [1.67, 3.38, 24.25], [2.94, 3.54, 38.24], [5.36, 3.54, 38.25], [4.15, 1.44, 37.1], [6.57, 5.65, 37.1], [1.74, 0.06, 37.27], [4.15, 4.65, 36.12], [1.73, 2.43, 36.12], [0.53, 0.06, 34.77], [2.93, 0.06, 34.76], [4.15, 2.43, 34.74], [1.73, 4.66, 34.74], [1.73, 2.47, 33.38], [4.15, 4.62, 33.38], [1.73, 0.06, 32.41], [6.57, 5.68, 32.33], [4.15, 1.4, 32.33], [5.36, 3.54, 31.26], [2.94, 3.54, 31.26], [1.74, 1.39, 30.2], [4.15, 5.69, 30.2], [4.14, 0.06, 30.14], [1.73, 4.61, 29.13], [4.15, 2.47, 29.13], [2.94, 0.03, 27.78], [0.52, 0.06, 27.82], [1.73, 2.44, 27.8], [4.16, 4.65, 27.81], [4.12, 2.47, 26.4], [1.81, 4.56, 26.23], [4.22, 0.07, 25.44], [4.16, 5.68, 25.5], [1.7, 1.52, 25.39]], "relaxed_positions_A": [[4.1, 2.68, 6.55], [2.61, 2.33, 7.05], [1.89, 0.84, 6.98], [4.55, 6.6, 7.01], [4.68, 5.42, 7.04], [4.81, 3.79, 7.57], [1.66, 3.5, 7.85], [4.1, 3.74, 9.19], [2.42, 4.1, 9.3], [2.15, 5.76, 9.49], [7.04, 6.93, 9.79], [4.61, 1.13, 10.07], [4.84, 2.79, 10.41], [1.67, 3.19, 10.57], [4.1, 3.17, 11.92], [2.42, 2.82, 12.08], [2.14, 1.2, 12.46], [2.18, 0.0, 12.6], [4.56, 5.77, 12.75], [4.84, 4.15, 13.13], [1.68, 3.8, 13.28], [4.1, 3.8, 14.65], [2.42, 4.15, 14.8], [2.14, 5.77, 15.19], [4.59, 0.0, 15.33], [4.56, 1.2, 15.47], [4.84, 2.82, 15.85], [1.68, 3.17, 16.01], [4.1, 3.17, 17.37], [2.42, 2.82, 17.52], [2.14, 1.2, 17.91], [2.18, 0.0, 18.05], [4.56, 5.77, 18.19], [4.84, 4.15, 18.58], [1.68, 3.8, 18.73], [4.1, 3.78, 20.1], [2.42, 4.1, 20.26], [2.11, 5.69, 20.73], [7.0, 6.9, 20.71], [4.57, 1.13, 20.67], [4.84, 2.71, 21.23], [1.69, 3.05, 21.41], [4.1, 2.88, 22.78], [2.42, 2.6, 22.89], [1.98, 0.97, 23.29], [4.47, 6.7, 23.57], [4.62, 5.48, 23.34], [4.84, 3.74, 24.11], [1.69, 3.37, 24.24], [2.94, 3.48, 38.28], [5.36, 3.47, 38.29], [4.16, 1.37, 37.14], [6.57, 5.58, 37.14], [1.74, -0.01, 37.31], [4.15, 4.59, 36.17], [1.74, 2.36, 36.16], [0.53, -0.01, 34.81], [2.93, -0.01, 34.81], [4.15, 2.36, 34.79], [1.73, 4.59, 34.79], [1.74, 2.4, 33.43], [4.15, 4.55, 33.43], [1.74, -0.01, 32.45], [6.57, 5.62, 32.38], [4.15, 1.33, 32.38], [5.36, 3.47, 31.31], [2.94, 3.47, 31.31], [1.75, 1.34, 30.24], [4.15, 5.61, 30.25], [4.15, -0.01, 30.17], [1.75, 4.57, 29.15], [4.14, 2.39, 29.16], [2.92, 0.01, 27.81], [0.52, 0.02, 27.82], [1.7, 2.4, 27.83], [4.18, 4.61, 27.84], [4.1, 2.48, 26.42], [1.84, 4.54, 26.26], [4.21, 0.07, 25.45], [4.13, 5.65, 25.53], [1.74, 1.5, 25.42]], "largest_force_eV_per_A": 0.215}, "run_times": ["structure search with the learned potential PET-MAD and D3 (81 atoms): 244 s on 16 vCPUs (AMD EPYC).", "r²SCAN+rVV10 potentials and edges of a bulk crystal in our DFT code (14 atoms): 5 s on 16 vCPUs (AMD EPYC).", "HSE06 band edges of a bulk crystal in our DFT code (14 atoms): 16 s on 16 vCPUs (AMD EPYC).", "r²SCAN+rVV10 relaxation of a slab in our DFT code, 7 runs (32 to 81 atoms): 41 to 477 s each on 16 vCPUs (AMD EPYC, Intel Xeon).", "r²SCAN+rVV10 single point of a slab in our DFT code, 7 runs (32 to 81 atoms): 45 to 306 s each on 16 vCPUs (AMD EPYC, Intel Xeon)."]}